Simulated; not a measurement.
{"formula": "FrHgF3", "space_group": "Pm-3m", "property": "electric field gradients and quadrupole couplings", "method": {"name": "r²SCAN", "program": "dft", "known_error": "In our tests on 74 crystals, 83 quadrupole couplings of various elements lay typically 10% from the measured ones, and within 25% four times in five, though small ones can be far off."}, "notes": ["The gradients are for atoms at rest. Vzz is the tensor's principal value of largest size.", "Spin–orbit coupling is left out, which can move the gradients at and beside Hg. In our tests it moved some heavy elements' by next to nothing, and Bi's in Bi₂Se₃ by over half.", "The remaining notes are on the crystal's structure and ground state.", "Nearly all the compounds of Fr from which the hull is built are copies of like elements' compounds, so a missing competing phase is likelier than usual.", "The gap of a halide in r²SCAN is typically 25 to 35% too narrow, by our tests.", "With spin–orbit coupling a gap in r²SCAN is usually too narrow, so it needn't be nearer the real one than the gap without."], "values": {"sites": {"Fr": {"Vzz_1e21_V_per_m2": 0.0}, "Hg": {"Vzz_1e21_V_per_m2": 0.0}, "F": {"Vzz_1e21_V_per_m2": 12.3, "asymmetry": 0.0, "Vzz_axis": "along ⟨100⟩ (towards a neighbouring Hg)"}}}, "structure": {"cell": {"a": 4.614}, "sites": [["Fr", "1a", 0, 0, 0], ["Hg", "1b", 0.5, 0.5, 0.5], ["F", "3c", 0, 0.5, 0.5]], "relaxed_in": "r²SCAN", "starting_structure": "a guess, made by putting other elements into another crystal's structure, with its cell estimated from like compounds, by learned potentials and a fit to DFT's volumes"}, "ground_state": {"method": "r²SCAN", "program": "dft", "energy_above_hull_meV_per_atom": 0, "magnetic_order": "none"}, "notes_on_the_results": {"notes": ["Among the atoms of F, Vzz lies along 3 different directions.", "By Löwdin's projections, F's p orbital along the axis of Vzz holds 1.81 electrons, and the two across it 1.97 each on average. These counts move charge from anions to cations, so they compare only between sites with like neighbours, and to about 0.03 electron. In our tests an imbalance of under 0.2 electron followed the gradient poorly."]}, "run_times": {"this_property": ["r²SCAN single point with electric field gradients (5 atoms, 500 k-points): 9 s on 4 vCPUs (Intel Xeon).", "r²SCAN single point (5 atoms, 500 k-points): 8 s on 4 vCPUs (Intel Xeon).", "Together these used 68 vCPU-seconds."]}}